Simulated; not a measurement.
{"formula": "FrK2Ag3Sb2", "space_group": "R-3m", "property": "Bader charges", "method": {"name": "r²SCAN+rVV10, with Bader's analysis of the density", "program": "our DFT code", "known_error": "In our tests on over 100 crystals, our DFT code's and VASP's mean charges of an element differed by 0.01 e in the median, and by about 0.3 e at most, in perchlorates, where our DFT code's match a calculation with all the electrons."}, "notes": ["A Bader charge is not an oxidation state: in a salt it's usually smaller, and in an alloy it also counts how the atoms share the space.", "Our own script averages the atoms' charges, and gives any maximum of the density on a bond between two like atoms of a non-metal or metalloid to those atoms.", "The values leave out spin–orbit coupling.", "The remaining notes are on the crystal's structure and ground state.", "Nearly all the compounds of Fr from which the hull is built are copies of like elements' compounds, so a missing competing phase is likelier than usual.", "The gap in r²SCAN+rVV10 is typically 20 to 30% too narrow, by our tests.", "With spin–orbit coupling a gap in r²SCAN+rVV10 is usually too narrow, so it needn't be nearer the real one than the gap without."], "structure": {"cell": {"a": 6.236, "c": 22.979}, "sites": [["Fr", "3a", 0, 0, 0], ["K", "6c", 0, 0, 0.4138], ["Ag", "9d", 0.5, 0, 0.5], ["Sb", "6c", 0, 0, 0.2546]], "relaxed_in": "r²SCAN+rVV10", "starting_structure": "a guess, made by putting other elements into another crystal's structure, with its cell estimated from like compounds, by learned potentials and a fit to DFT's volumes"}, "values": {"mean_charges_e": {"Fr": 0.7, "K": 0.77, "Ag": -0.23, "Sb": -0.78}, "mean_basin_volumes_Å3": {"Fr": 43.1, "K": 22.4, "Ag": 27.9, "Sb": 43.1}}, "ground_state": {"method": "r²SCAN+rVV10", "program": "our DFT code", "energy_above_hull_meV_per_atom": 0, "magnetic_order": "none"}, "run_times": {"this_property": ["Our DFT code, r²SCAN+rVV10 single point with Bader charges (8 atoms, 196 k-points): 57 s on 4 vCPUs (Intel Xeon)."]}}